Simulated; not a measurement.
{"formula": "Ti4Pd2N", "space_group": "Fd-3m", "property": "plasma frequency and Fermi velocity", "method": {"name": "r²SCAN", "program": "The DFT code and BoltzTraP2 26.3.1", "known_error": "In our tests on 28 metals, its plasma frequencies missed the measured ones by 13% in the median and were mostly too high, most of all in the magnets Fe and FeSn, at 1.7 and 2.6 times the measured."}, "notes": ["BoltzTraP2 interpolated the bands from 56 irreducible k-points. The sums over the Fermi surface are at 300 K, without spin–orbit coupling. The plasma frequency is Drude's, unscreened. All electrons are taken to have one mean free path λ, which isn't calculated. Correlations that make electrons heavier are left out.", "These are the figures of the magnetic order that is given, and can change much with that order."], "caution": "The crystal's structure or ground state is in some doubt; see the notes after the results.", "structure": {"origin_choice": 2, "cell": {"a": 11.654}, "sites": [["Ti", "16c", 0, 0, 0], ["Ti", "48f", 0.4467, 0.125, 0.125], ["Pd", "32e", 0.2134, 0.2134, 0.2134], ["N", "16d", 0.5, 0.5, 0.5]], "relaxed_in": "r²SCAN", "starting_structure": "a guess, made by putting other elements into another crystal's structure, and relaxing or resizing it with learned potentials"}, "values": {"plasma_frequency_eV": 1.91, "rms_fermi_velocity_1e5_m_per_s": 1.52, "resistivity_times_mean_free_path_1e-16_ohm_m2": 22.7, "spin_polarisation_of_current_percent": -18}, "ground_state": {"method": "r²SCAN", "program": "dft", "energy_above_hull_meV_per_atom": 15, "magnetic_order": "ferromagnetic", "kind_of_order_is_decided_in_this_method": false}, "notes_on_the_results": {"notes": ["The mean plasma frequency is 1.22 eV for the majority spin and 1.47 eV for the minority spin, which add in squares. In these sums the two spins have 0.54 and 0.32 states per eV and atom, with root-mean-square velocities of 1.22 and 1.93 × 10⁵ m/s. With one relaxation time, the current's spin polarisation is 18%, in favour of the minority spin.", "The remaining notes are on the crystal's structure and ground state.", "The magnetic order is undecided, since the lowest states are too close to rank with confidence. DFT often gives a metal weak moments that the real one lacks, so this one's may not be real."]}, "run_times": {"this_property": ["r²SCAN single point with band energies, 7 runs (28 atoms, 6×6×6 k-mesh, spin-polarised): from 43 s (bands at 16 k-points) to 3.5 min (bands at 160 k-points) on 16 vCPUs, summing to 11 min.", "BoltzTraP2, band interpolation and Boltzmann transport, 3 runs (28 atoms, 33 bands): from 6 s (29 irreducible k-points) to 9 s (56 irreducible k-points) on 4 vCPUs (AMD EPYC), summing to 22 s.", "Together these used 3.0 vCPU-hours."]}}